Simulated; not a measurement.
{"formula": "Fr(NH3)NH2", "space_group": "Pnma", "property": "effective masses", "method": {"name": "r²SCAN without spin–orbit coupling or phonons, as the bare bands' conductivity masses, averaged over each edge's carriers at 300 K", "program": "The DFT code and BoltzTraP2 26.3.1"}, "notes": ["A carrier's mass is the harmonic mean over directions.", "The distance to the next band is the least at one k-point, among the states within 0.1 eV of the edge.", "Coordinates of k are in the reciprocal axes of the conventional cell.", "The remaining notes are on the crystal's structure and ground state.", "Nearly all the compounds of Fr from which the hull is built are copies of like elements' compounds, so a missing competing phase is likelier than usual.", "The gap in r²SCAN is typically 20 to 30% too narrow, by our tests."], "caution": "Some of these results are doubtful; see the notes after them.", "structure": {"cell": {"a": 7.256, "b": 5.418, "c": 10.199}, "sites": [["Fr", "4c", 0.2171, 0.25, 0.072], ["N", "4c", 0.1407, 0.25, 0.3765], ["N", "4c", 0.4909, 0.25, 0.7445], ["H", "4c", 0.1253, 0.25, 0.4762], ["H", "4c", 0.131, 0.25, 0.7538], ["H", "4c", 0.2811, 0.25, 0.3662], ["H", "8d", 0.0504, 0.5955, 0.2962]], "relaxed_in": "r²SCAN", "starting_structure": "a guess, made by putting other elements into another crystal's structure, with its cell estimated from like compounds, by learned potentials and a fit to DFT's volumes"}, "values": {"electron_mass_mₑ": 0.37, "electron_masses_by_direction_mₑ": {"along b": 0.35, "along a": 0.37, "along c": 0.4}, "electron_density_of_states_mass_mₑ": 0.37, "effective_density_of_conduction_states_at_300_K_per_cm3": 5.6e+18, "conduction_bottom_at": "Γ", "distance_to_the_next_conduction_band_eV": 1.31, "hole_mass_mₑ": 8.5, "hole_masses_by_direction_mₑ": {"along b": 4.5, "along c": 11, "along a": 26}, "hole_density_of_states_mass_mₑ": 13, "effective_density_of_valence_states_at_300_K_per_cm3": 1.2e+21, "valence_top_at": "near k = (0.33, 0, 0)", "distance_to_the_next_valence_band_eV": 0.0}, "ground_state": {"method": "r²SCAN", "program": "dft", "energy_above_hull_meV_per_atom": 0, "magnetic_order": "none"}, "notes_on_the_results": {"on_the_method": {"known_error": "We have no test on bands as narrow as its holes', whose masses depend strongly on the functional, and whose real carriers often hop as small polarons, while in our tests the electrons' masses of 12 semiconductors were 8% off HSE06's."}}, "run_times": {"this_property": ["r²SCAN single point with band energies, 6 runs (32 atoms, 36 k-points): from 12 s (bands at 36 k-points) to 60 s (bands at 320 k-points) on 16 vCPUs (Intel Xeon), summing to 3.8 min.", "r²SCAN single point with band energies (32 atoms, 36 k-points, bands at 1 k-point): 28 s on 4 vCPUs (Intel Xeon).", "BoltzTraP2, band interpolation and Boltzmann transport (32 atoms, 5 bands, 485 irreducible k-points): 7 s on 4 vCPUs (AMD EPYC).", "Together these used 63 vCPU-minutes."]}}